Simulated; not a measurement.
{"formula": "V10Ge6N", "space_group": "P-31m", "property": "Bader charges", "method": {"name": "r²SCAN, with Bader's analysis of the density", "program": "our DFT code", "known_error": "In our tests on over 100 crystals, our DFT code's and VASP's mean charges of an element differed by 0.01 e in the median, and by about 0.3 e at most, in perchlorates, where our DFT code's match a calculation with all the electrons."}, "notes": ["Sites are numbered by element in the order of the structure's list, and are given only where an element's atoms differ by 0.05 e or more.", "A Bader charge is not an oxidation state: in a salt it's usually smaller, and in an alloy it also counts how the atoms share the space.", "Our own script averages the atoms' charges, and gives any maximum of the density on a bond between two like atoms of a non-metal or metalloid to those atoms.", "Electrons between the atoms, as in an electride, count as an atom's unless the density has a maximum there.", "The remaining notes are on the crystal's structure and ground state.", "r²SCAN can give a metal moments that are too large, or that the real one lacks, and can choose the wrong order."], "caution": "The crystal's structure or ground state is in some doubt; see the notes after the results.", "values": {"mean_charges_e": {"V": 0.92, "Ge": -1.25, "N": -1.71}, "charges_of_unlike_sites_e": {"V1": 0.81, "V2": 0.78, "V3": 1.0}, "mean_basin_volumes_Å3": {"V": 10.7, "Ge": 18.2, "N": 10.1}}, "structure": {"cell": {"a": 7.306, "c": 4.895}, "sites": [["V", "2c", "1/3", "2/3", 0], ["V", "2d", "1/3", "2/3", 0.5], ["V", "6k", 0.2308, 0, 0.2392], ["Ge", "6k", 0.4007, 0, 0.7453], ["N", "1a", 0, 0, 0]], "relaxed_in": "r²SCAN", "starting_structure": "a guess, made by putting other elements into another crystal's structure, and relaxing or resizing it with learned potentials"}, "ground_state": {"method": "r²SCAN", "program": "our DFT code", "energy_above_hull_meV_per_atom": 0, "magnetic_order": "ferrimagnetic", "kind_of_order_is_decided_in_this_method": false}, "notes_on_the_results": {"notes": ["The remaining notes are on the crystal's structure and ground state.", "The magnetic order is undecided, since the lowest states are too close to rank with confidence.", "In its magnetic order, a distortion shifts atoms by up to 0.02 Å, which is averaged out in the structure that is given."]}, "run_times": {"this_property": ["Our DFT code, r²SCAN single point with Bader charges (17 atoms, 490 k-points, spin-polarised): 2.2 min on 16 vCPUs (AMD EPYC)."]}}